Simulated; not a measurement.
{"material": "P-6m2 NbN(10-10) on F-43m ZrCoBi(110)", "family": "metals on semiconductors and insulators", "design": {"substrate": "ZrCoBi", "film": "NbN P-6m2", "fit": 1}, "method": "One abrupt interface between two stoichiometric slabs in vacuum, at 0 K, with the film strained to the substrate. Indices are on the axes of each space group's standard setting. Each crystal was relaxed beforehand in r²SCAN+rVV10 in VASP. The learned potential PET-MAD ranked its faces and endings, and with D3 chose the arrangement, and but for magnetic metals and some other magnets set the film's thinning and inner displacements and each slab's far face, which DFT holds as they are. r²SCAN+rVV10 in our DFT code (PAW, 480 eV, dipole correction) relaxed up to 6 Å on each side of the interface, and the same atoms of each slab alone, for up to three pairs of endings. The values are those of the pair with the highest work of separation less the cost of its two cuts, which is the potential's less what the bare slabs gain in DFT. Band edges are those of the unstrained bulk crystals in HSE06, plus any spin–orbit shift from r²SCAN in VASP, lined up by the atoms' potentials in each slab's middle, and followed to the interface along any field there.", "check_against_measurements": {"summary": "The barriers were compared with published measurements on 249 pairs, whatever face was measured and with a pair's two barriers related by its measured gap, and were 0.45 eV off for electrons and 0.53 for holes (root mean square), with the largest misses on wide gaps. Their differences between two substrates under one metal beat predicting none, though for electrons only narrowly without the gaps of over 5 eV, but those between two metals on one substrate didn't: they were 0.44 eV off against 0.38, though 70% of those measured at 0.2 eV or more had the right sign. The works were compared with those of 62 pairs, mostly from liquid drops on ceramics or glass and then raised by 28% (the median by which the solid metals' calculated surface energies exceed their liquids' measured surface tensions), and were 0.76 J/m² too high on average, most of all on nitrides, SiC and diamond, and their differences were worse than predicting none (1.04 against 0.54 J/m²). The dipole is unchecked. Where two metals' barriers were calculated to differ by 0.65 eV or more, the measured difference was typically a third of that, so a ranking of metals is the calculation's, and may not hold in real contacts. The 25 electron barriers that were calculated at 0.6 eV or less, with 1.5 eV or more for holes, were 0.5 eV too low on average. About a fifth of the library was added after this comparison: most of its magnets, ordered alloys and semimetals, every crystal of over 24 atoms, and those with Pr, Nd or a noble gas. Eleven electron barriers with those metals, seven of them Cr's, were then 0.77 eV off, or 0.43 without Cr on BN, which was 2.2 eV too low. Three more were stopped unfinished.", "properties": {"electron barrier": {"bar": "missed, with an error in a change of substrate of 0.63 eV, against a bar of 0.40 and 1.31 for predicting no change", "least_change_taken_as_resolved": "0.65 eV"}, "hole barrier": {"bar": "missed, with an error in a change of substrate of 0.80 eV, against a bar of 0.40 and 1.71 for predicting no change", "least_change_taken_as_resolved": "0.8 eV"}}, "failed": {"a barrier's change between two metals on one substrate": "an error of 0.44 eV, against a bar of 0.40 and 0.38 for predicting no change", "work of separation": "an error in a change of 1.04 J/m², against a bar of 0.45 and 0.54 for predicting no change"}}, "warnings": ["Nothing tests how far the two crystals would react in time, or whether this interface could be grown. Other faces, endings or oxygen contents can give very different values."], "caution": "Some of these results are doubtful; see the notes after them.", "substrate": {"formula": "ZrCoBi", "space_group": "F-43m", "lattice_lengths_A": [6.167, 6.167, 6.167], "face": "(110)", "cells_in_the_ending": 1, "outer_planes_before_relaxing": "ZrCoBi, ZrCoBi at 2.2 Å", "on_the_relaxed_bare_face": "each element's outermost atom lies at a depth of 0.0 Å for Bi, 0.4 Å for Zr and 0.5 Å for Co", "hse06_gap_eV": 1.3, "r2scan_rvv10_gap_without_spin_orbit_coupling_eV": 1.14, "spin_orbit_coupling_included": true, "bare_ionisation_energy_eV": 4.49, "bare_electron_affinity_eV": 3.2}, "film": {"formula": "NbN", "space_group": "P-6m2", "lattice_lengths_A": [2.948, 2.948, 2.873], "face": "(10-10)", "cells_in_the_ending": 1, "outer_planes_before_relaxing": "N, Nb at 0.9 Å, N at 2.6 Å", "on_the_relaxed_bare_face": "each element's outermost atom lies at a depth of 0.0 Å for N and 0.5 Å for Nb", "note": "The lattice lengths are the unstrained crystal's, and the bare levels the strained film's.", "bare_work_function_eV": 5.39}, "fit": "6 cells of NbN(10-10) on 2 of ZrCoBi(110), with [1-210] along [001], in 53.8 Å² and 126 atoms; the film is strained by +4.6% and +1.2% in the plane and −1.5% along its normal", "values": {"electron_barrier_eV": 0.37, "hole_barrier_eV": 0.93, "work_of_separation_J_per_m2": 2.23, "shortest_distance_across_A": 2.01, "interface_dipole_eV": 1.82}, "standard_errors": {}, "definitions": {"electron_barrier_eV": "The substrate's conduction edge less the Fermi level.", "hole_barrier_eV": "The Fermi level less the substrate's valence edge.", "work_of_separation_J_per_m2": "The energy to part the interface into two relaxed slabs, with the film still strained.", "shortest_distance_across_A": "The shortest distance between an atom of the substrate and one of the film.", "interface_dipole_eV": "How far joining raises the film's levels against the substrate's, from where a common vacuum level puts them."}, "search": ["the learned potential PET-MAD, with D3's dispersion, relaxed 32 placings, and has a work of separation of 2.49 J/m² for this one", "ZrCoBi ends, before relaxing and in one cell of its face, in ZrCoBi, ZrCoBi at 2.2 Å", "NbN ends, before relaxing and in one cell of its face, in N, Nb at 0.9 Å, N at 2.6 Å"], "other_endings": [], "bonding": "shortest distance across 2.01 Å (N–Co, the film's atom first); contacts within 1.17 times their covalent radii and 0.7 Å of both atoms' shortest: N–Co 3.7 per nm² at 2.01 Å, N–Zr 5.6 per nm² at 2.08–2.34 Å, N–Bi 1.9 per nm² at 2.53 Å, Nb–Zr 1.9 per nm² at 2.83 Å, Nb–Bi 1.9 per nm² at 3.13 Å", "structure": {"cell_A": [[0.0, 6.167, 0.0], [-8.722, 0.0, 0.0], [0.0, 0.0, 48.0]], "symbols": "Zr Co Bi Zr Co Bi Zr Co Bi Zr Co Bi Zr Co Bi Zr Co Bi Zr Co Bi Zr Co Bi Zr Co Bi Zr Co Bi Zr Co Bi Zr Co Bi Zr Co Bi Zr Co Bi Zr Co Bi Zr Co Bi Zr Co Bi Zr Co Bi Zr Co Bi Zr Co Bi Zr Co Bi Zr Co Bi Nb N Nb N Nb N Nb N Nb N Nb N Nb N Nb N Nb N Nb N Nb N Nb N Nb N Nb N Nb N Nb N Nb N Nb N Nb N Nb N Nb N Nb N Nb N Nb N Nb N Nb N Nb N Nb N Nb N Nb N", "substrate_atoms": 66, "positions_from_the_learned_potential_A": [[-4.36, 6.14, 7.0], [-2.18, 4.61, 7.07], [-4.36, 3.04, 6.63], [-2.18, 3.11, 8.96], [-4.36, 1.5, 9.01], [-2.18, 0.03, 9.1], [-4.36, 6.15, 11.24], [-2.18, 4.62, 11.23], [-4.36, 3.07, 11.19], [-2.18, 3.08, 13.38], [-4.36, 1.54, 13.38], [-2.18, 0.0, 13.38], [-4.36, 6.17, 15.56], [-2.18, 4.63, 15.56], [-4.36, 3.08, 15.56], [-2.18, 3.08, 17.74], [-4.36, 1.54, 17.74], [-2.18, 0.0, 17.74], [-4.36, 0.0, 19.92], [-2.18, 4.63, 19.92], [-4.36, 3.08, 19.92], [-2.18, 3.08, 22.1], [-4.36, 1.54, 22.1], [-2.18, 0.0, 22.1], [-4.36, 0.02, 24.3], [-2.18, 4.63, 24.29], [-4.36, 3.1, 24.24], [-2.16, 3.07, 26.38], [-4.36, 1.57, 26.39], [-2.2, 6.15, 26.53], [-4.35, 0.53, 28.84], [-2.26, 4.74, 28.84], [-4.36, 3.42, 28.3], [-0.0, 6.14, 7.0], [-6.55, 4.61, 7.07], [-0.0, 3.04, 6.63], [-6.54, 3.11, 8.96], [-0.0, 1.5, 9.01], [-6.54, 0.03, 9.1], [-8.72, 6.15, 11.24], [-6.54, 4.62, 11.23], [-0.0, 3.07, 11.19], [-6.54, 3.08, 13.38], [0.0, 1.54, 13.38], [-6.54, 0.0, 13.38], [0.0, 6.17, 15.56], [-6.54, 4.63, 15.56], [0.0, 3.08, 15.56], [-6.54, 3.08, 17.74], [0.0, 1.54, 17.74], [-6.54, 0.0, 17.74], [0.0, 0.0, 19.92], [-6.54, 4.63, 19.92], [0.0, 3.08, 19.92], [-6.54, 3.08, 22.1], [0.0, 1.54, 22.1], [-6.54, 0.0, 22.1], [-8.72, 0.01, 24.3], [-6.54, 4.63, 24.29], [-0.0, 3.1, 24.23], [-6.57, 3.07, 26.38], [-8.72, 1.52, 26.37], [-6.52, 6.15, 26.53], [-8.72, 0.11, 28.7], [-6.46, 4.73, 28.85], [-0.0, 3.22, 28.41], [-7.28, 5.73, 41.37], [-0.01, 4.19, 40.64], [-7.28, 4.19, 38.94], [-0.01, 2.65, 38.09], [-7.28, 5.74, 36.41], [-0.01, 4.19, 35.58], [-7.28, 4.18, 33.89], [-0.01, 2.63, 33.04], [-7.28, 2.67, 31.3], [-0.01, 4.26, 30.87], [-7.28, 2.65, 41.37], [-0.01, 1.11, 40.64], [-7.28, 1.11, 38.94], [-0.01, 5.74, 38.09], [-7.28, 2.65, 36.41], [-0.01, 1.11, 35.58], [-7.27, 1.11, 33.89], [-0.01, 5.75, 33.12], [-7.26, 5.71, 31.38], [-0.0, 0.99, 30.63], [-1.46, 5.73, 41.37], [-2.92, 4.19, 40.64], [-1.46, 4.19, 38.94], [-2.92, 2.65, 38.09], [-1.46, 5.74, 36.41], [-2.91, 4.19, 35.58], [-1.46, 4.18, 33.89], [-2.91, 2.65, 33.03], [-1.46, 2.67, 31.3], [-2.84, 4.25, 30.65], [-1.46, 2.65, 41.37], [-2.92, 1.11, 40.64], [-1.46, 1.11, 38.94], [-2.92, 5.74, 38.09], [-1.46, 2.65, 36.41], [-2.91, 1.11, 35.58], [-1.46, 1.11, 33.89], [-2.91, 5.73, 33.1], [-1.47, 5.71, 31.38], [-3.0, 1.09, 30.59], [-4.37, 5.73, 41.37], [-5.82, 4.19, 40.64], [-4.37, 4.19, 38.94], [-5.82, 2.65, 38.09], [-4.37, 5.74, 36.41], [-5.82, 4.19, 35.58], [-4.37, 4.18, 33.9], [-5.83, 2.65, 33.04], [-4.37, 2.62, 31.3], [-5.9, 4.24, 30.66], [-4.37, 2.65, 41.37], [-5.82, 1.11, 40.64], [-4.37, 1.11, 38.94], [-5.82, 5.74, 38.09], [-4.37, 2.65, 36.41], [-5.82, 1.11, 35.58], [-4.37, 1.11, 33.9], [-5.82, 5.73, 33.1], [-4.37, 5.7, 31.45], [-5.73, 1.08, 30.59]], "relaxed_positions_A": [[-4.36, 6.14, 7.0], [-2.18, 4.61, 7.07], [-4.36, 3.04, 6.63], [-2.18, 3.11, 8.96], [-4.36, 1.5, 9.01], [-2.18, 0.03, 9.1], [-4.36, 6.15, 11.24], [-2.18, 4.62, 11.23], [-4.36, 3.07, 11.19], [-2.18, 3.08, 13.38], [-4.36, 1.54, 13.38], [-2.18, 0.0, 13.38], [-4.36, 6.17, 15.56], [-2.18, 4.63, 15.56], [-4.36, 3.08, 15.56], [-2.18, 3.08, 17.74], [-4.36, 1.54, 17.74], [-2.18, 0.0, 17.74], [-4.36, 0.0, 19.92], [-2.18, 4.63, 19.92], [-4.36, 3.08, 19.92], [-2.18, 3.08, 22.1], [-4.36, 1.54, 22.1], [-2.18, 0.0, 22.1], [-4.36, 0.03, 24.29], [-2.18, 4.65, 24.3], [-4.36, 3.12, 24.25], [-2.16, 3.09, 26.4], [-4.36, 1.59, 26.42], [-2.21, 6.18, 26.54], [-4.36, 0.53, 28.84], [-2.28, 4.77, 28.86], [-4.36, 3.4, 28.36], [-0.0, 6.14, 7.0], [-6.55, 4.61, 7.07], [-0.0, 3.04, 6.63], [-6.54, 3.11, 8.96], [-0.0, 1.5, 9.01], [-6.54, 0.03, 9.1], [-8.72, 6.15, 11.24], [-6.54, 4.62, 11.23], [-0.0, 3.07, 11.19], [-6.54, 3.08, 13.38], [0.0, 1.54, 13.38], [-6.54, 0.0, 13.38], [0.0, 6.17, 15.56], [-6.54, 4.63, 15.56], [0.0, 3.08, 15.56], [-6.54, 3.08, 17.74], [0.0, 1.54, 17.74], [-6.54, 0.0, 17.74], [0.0, 0.0, 19.92], [-6.54, 4.63, 19.92], [0.0, 3.08, 19.92], [-6.54, 3.08, 22.1], [0.0, 1.54, 22.1], [-6.54, 0.0, 22.1], [-8.72, 0.03, 24.32], [-6.54, 4.65, 24.3], [-0.0, 3.12, 24.24], [-6.56, 3.09, 26.4], [-8.72, 1.59, 26.43], [-6.52, 6.18, 26.54], [-8.72, 0.21, 28.73], [-6.45, 4.77, 28.87], [-0.0, 3.36, 28.49], [-7.27, 5.63, 41.39], [-0.01, 4.09, 40.66], [-7.27, 4.09, 38.96], [-0.01, 2.55, 38.11], [-7.27, 5.63, 36.43], [-0.0, 4.09, 35.6], [-7.27, 4.09, 33.92], [-0.0, 2.51, 33.09], [-7.26, 2.54, 31.37], [-0.0, 4.04, 30.93], [-7.27, 2.54, 41.39], [-0.01, 1.0, 40.66], [-7.27, 1.0, 38.96], [-0.01, 5.63, 38.11], [-7.27, 2.55, 36.43], [-0.0, 1.01, 35.6], [-7.27, 1.01, 33.92], [-0.0, 5.64, 33.11], [-7.25, 5.61, 31.4], [-0.0, 0.95, 30.67], [-1.46, 5.63, 41.39], [-2.91, 4.09, 40.66], [-1.46, 4.09, 38.96], [-2.91, 2.55, 38.11], [-1.46, 5.63, 36.43], [-2.91, 4.09, 35.6], [-1.46, 4.09, 33.92], [-2.9, 2.55, 33.06], [-1.47, 2.54, 31.37], [-2.82, 4.15, 30.7], [-1.46, 2.54, 41.39], [-2.91, 1.0, 40.66], [-1.46, 1.0, 38.96], [-2.91, 5.63, 38.11], [-1.46, 2.55, 36.43], [-2.91, 1.01, 35.6], [-1.46, 1.01, 33.92], [-2.92, 5.64, 33.11], [-1.48, 5.61, 31.4], [-3.01, 1.01, 30.68], [-4.37, 5.63, 41.39], [-5.82, 4.09, 40.66], [-4.37, 4.09, 38.96], [-5.82, 2.55, 38.11], [-4.37, 5.63, 36.43], [-5.82, 4.09, 35.6], [-4.37, 4.09, 33.92], [-5.83, 2.55, 33.06], [-4.37, 2.51, 31.36], [-5.91, 4.15, 30.7], [-4.37, 2.54, 41.39], [-5.82, 1.0, 40.66], [-4.37, 1.0, 38.96], [-5.82, 5.63, 38.11], [-4.37, 2.55, 36.43], [-5.82, 1.01, 35.6], [-4.37, 1.01, 33.93], [-5.81, 5.64, 33.11], [-4.37, 5.59, 31.44], [-5.72, 1.01, 30.68]], "largest_force_eV_per_A": 0.069}, "notes_on_the_results": {"known_limit": "Against measurements of liquid metals on crystals with a gap, this method's works of separation did worse than predicting no change. They are those of ideal, clean faces, and can be many times the measured ones, above all on diamond, SiC and nitrides. Our DFT code often warns that a k-mesh, which is shifted off Γ, lacks the crystal's symmetry. For 107 bulk crystals with that warning, the HSE06 gaps were within 0.1 eV of VASP's. Its effect on the slabs is untested. ", "warnings": ["The slab of ZrCoBi carries a field, by which its levels are put 0.18 eV lower at the interface than in its middle. The values are less sure for that.", "Alone, the slab of ZrCoBi has states deep in its gap, as a face that isn't fully reconstructed does. Its bare levels, the dipole and the work may therefore be far from a real surface's, and so may the line-up where the crystals hardly bond."]}, "run_times": ["structure search with the learned potential PET-MAD and D3 (126 atoms): 228 s on 16 vCPUs (AMD EPYC).", "r²SCAN+rVV10 potentials and edges of a bulk crystal in our DFT code (3 atoms): 6 s on 16 vCPUs (AMD EPYC).", "HSE06 band edges of a bulk crystal in our DFT code (3 atoms): 12 s on 16 vCPUs (Intel Xeon).", "r²SCAN+rVV10 relaxation of a slab in our DFT code, 3 runs (60 to 126 atoms): 117 to 580 s each on 16 vCPUs (Intel Xeon).", "r²SCAN+rVV10 single point of a slab in our DFT code, 3 runs (60 to 126 atoms): 38 to 640 s each on 16 vCPUs (Intel Xeon)."]}